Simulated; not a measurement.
{"film": "amorphous In–Ga–Zn oxide (In:Ga:Zn = 2:3:1)", "defect": "one added F", "series": "Added F atoms in amorphous In–Ga–Zn oxide (In:Ga:Zn = 2:3:1), from site to site", "method": "Plane-wave PAW DFT in our DFT code, at the one k-point (¼, ¼, ¼) and at the film's own fixed lattice. r²SCAN found the structures, with the middle of a smooth cutoff at 330 eV in the searches and then at 540 eV. HSE06, DD-PBE0 and HISS are single points at those structures, at 510 eV. DD-PBE0 has 1/ε∞ = 0.282 of exact exchange, by the film's calculated ε∞, and HISS is a double range-separated hybrid. An even number of electrons was relaxed without spin, and then tested for a lower magnetic state in r²SCAN, but not in the hybrids. \"HSE06, relaxed\" is no single point, but has each structure converged again in HSE06. At each charge DFT relaxed starting structures about the site. Where a first round of those gave a form of the wanted sort, with an even number of electrons, a learned potential proposed more. The lowest form of that sort was taken, which needn't be the lowest in the cell. Where hops were searched, it then settled, step by step, into any lower minimum that it reaches with its charge kept, either over less than 0.2 eV or, if that minimum is no hop away, by a way no higher than its lowest hop. The film wasn't annealed about it. Only the ion F⁻ was searched, between the film's atoms or in the place of an O that it pushes out. The first starts lay within about 3.5 Å of the chosen O, and were followed wherever they relaxed to. A hop moves the defect by over 1.5 Å, or changes which anions are bonded to each other. It keeps its charge all the way, and in r²SCAN has a barrier back of at least 0.15 eV. Ways on which the charge leaves for a band weren't aimed at, and don't count. A move of under 2.5 Å counts only if the ion both loses a metal and gains one. Changing places with an O was hardly searched. A hop may only cross the void that it's in, and leaving that can take several times as much, so the lowest doesn't show how mobile it is. A hop's barrier is r²SCAN's highest saddle over the start, with no zero-point energy or correction for images. Where it has several, those within 0.1 eV of that one were tested too, and some lower ones, as where its prefactor is large. Its rate adds the waiting time over any of them that lengthens the wait by a quarter or more in some method. An untested one may still be the slowest. A rate is along that one way, and counts no time in any minimum but the start. A hop's end may fall further. A single hop may be undone, so these aren't the activation energies of diffusion. Climbing-image nudged elastic bands (NEBs) ran towards the likeliest neighbouring minima. A saddle was sought at each hump, and any that converged was relaxed down both sides, until saddles, or NEBs with no hump, joined the two ends, or a few rounds had run. The lowest hops found are given, with each sort of end in turn. Rates are from harmonic transition-state theory with quantum modes and no thermal expansion, times Skodje and Truhlar's tunnelling factor for a parabolic barrier. A prefactor is one saddle's rate divided by exp(−barrier/kT), so it includes the zero-point energy, which the barrier leaves out. Every method's rate has r²SCAN's prefactor, in which any other mode within 15 cm⁻¹ of zero counts as 15. The modes are the whole cell's, at the lower cutoff. Structures and charges are r²SCAN's. A way that was still unjoined after a few rounds of NEBs was dropped, unless those put it under every joined hop, in which case more were run. In, Ga and Zn count as bonded to O, F or N within 2.65, 2.35 and 2.5 Å, and to Cl within 0.35 more. Two anions are bonded within 2.1 Å, or 2.3 with Cl. A metal's count of O leaves out an added O₂. Its bond to O is broken or made if it passes that length by 0.15 Å on both sides.", "film's_making": "The film is modelled by 8 cubic, periodic and stoichiometric cells of 174 atoms, with no surface and no hydrogen of their own. A learned potential cooled each from a melt, at 10 K/ps from 1,900 to 700 K, at no pressure. r²SCAN relaxed the cells to zero pressure, though a cube keeps a shear stress of about 1 GPa, and aged them: it put a vacancy (neutral, and +2) or a proton at each O, or a hydride beside each metal atom, relaxed, undid that and relaxed again, and kept any form that was over 0.04 eV lower with no O–O or metal–metal bond. A wider search can still find lower ones. A sputtered or ALD film isn't made so, and its structure may differ.", "known_errors": "At 14 sites of seven such defects in two compositions, r²SCAN's search was repeated with about twice the starts and paths. Two, of F and Cl in an O's place, found lower starts and hadn't ended. Of the others' 14 lowest barriers, eight stayed within 0.05 eV, and six fell, by 3 to 23%, so a lower hop is often missed. Converged again in cells four times as large, in r²SCAN at the lower cutoff, 13 barriers moved by 0.06 eV (root mean square; 4% of their mean), and one of them by about 20%. Another, which moves 26 atoms, didn't converge there. At the same structures, 94 r²SCAN barriers, none of them O₂'s, differed in VASP by 0.05 eV (root mean square; 4% of their mean), and the oxide ion's by 9%. Against the RPA at the same structures, 131 barriers of F, Cl, N₂ and the oxide ion differed by 8% in r²SCAN, 4% in HSE06, 5% in DD-PBE0 and 14% in HISS (root mean squares, over their mean of 1.3 eV). These defects' prefactors weren't tested, and nor was the harmonic approximation.", "lab_check": "We know of no measured barrier or rate that is surely this defect's, so these values are unchecked.", "cell": {"atoms": "In24 Ga36 Zn12 O102", "side_Å": 12.98, "film's_density_g/cm³": 5.81}, "site": "cell 7, site 93, an O that was chosen at random, apart from its cell's others", "charges": [{"charge": "−1", "start": {"it_is": "a fluoride ion", "its_anions": [{"atom": "F", "its_metals_(and_how_many_O_each_has)": "In at 2.12 Å (5 O), In at 2.17 Å (5 O)", "Bader_charge_e": -0.78}]}, "search": "63 relaxations at neighbouring places, 52 NEBs and 55 saddles, some of which may be the same", "hops": [{"hop": "F moves to another place", "its_move_Å": 3.54, "its_metals": {"kept": "In", "lost": "In", "gained": "InZn"}, "saddles_on_the_way": 2, "film's_change": {"furthest_move": "F by 3.54 Å", "move_over_0.5_Å": "1 F, 12 O, 3 Ga and 1 Zn", "bonds_broken": "2 In–O, 4 Ga–O and 2 Zn–O", "bonds_made": "1 In–O, 3 Ga–O and 1 Zn–O"}, "saddle": {"its_unstable_mode_moves_most": "O", "its_anions": [{"atom": "F", "Bader_charge_e": -0.8}], "moving_O's_metals": "Ga at 1.87 Å (5 O), Zn at 1.89 Å (4 O), In at 2.04 Å (5 O)", "imaginary_wavenumber_cm⁻¹": 118}, "end": {"it_is": "a fluoride ion", "its_anions": [{"atom": "F", "its_metals_(and_how_many_O_each_has)": "In at 2.11 Å (5 O), In at 2.17 Å (4 O), Zn at 2.26 Å (4 O)", "Bader_charge_e": -0.8}]}, "end_over_the_start_eV": {"r²SCAN": 1.12, "HSE06": 1.05, "DD-PBE0": 1.02, "HISS": 0.93, "HSE06, relaxed": 1.04}, "barrier's_range_across_methods": {"eV": 0.19, "percent_of_their_mean": 10}, "zero-point_change_eV": 0.06, "rates": {"100 °C": {"prefactor_THz": 1.3, "log10_of_the_rate_per_second": {"r²SCAN": -15.3, "HSE06": -14.0, "DD-PBE0": -13.8, "HISS": -12.7, "HSE06, relaxed": -14.0}, "range_in_decades": 2.6}, "250 °C": {"prefactor_THz": 1.9, "log10_of_the_rate_per_second": {"r²SCAN": -7.3, "HSE06": -6.4, "DD-PBE0": -6.2, "HISS": -5.4, "HSE06, relaxed": -6.3}, "range_in_decades": 1.9}, "400 °C": {"prefactor_THz": 2.3, "log10_of_the_rate_per_second": {"r²SCAN": -2.9, "HSE06": -2.1, "DD-PBE0": -2.0, "HISS": -1.4, "HSE06, relaxed": -2.1}, "range_in_decades": 1.4}}, "notes": ["Much of the cell rearranges on the way, so its barrier and prefactor may depend strongly on the cell's size."]}], "notes": ["While its hops were searched, it settled 0.07 eV under the first search's lowest form, in r²SCAN, and they start from there.", "r²SCAN's search also met a minimum 0.51 eV under the start, with the defect 4.1 Å away and 19 of the atoms moved by over 0.5 Å. That may be a gain of the film's own."]}], "note_on_the_runs": "A run of rough relaxations has up to four, with the time of all and the steps of the longest.", "run_times": ["rough r²SCAN relaxations of a search, in our DFT code, 18 runs (175 atoms): 123 to 1,674 s each on 4 vCPUs (AMD EPYC, AMD EPYC 9755, Intel Xeon).", "rough r²SCAN bands, with their saddles and descents, in our DFT code, 52 runs (175 atoms): 309 to 7,270 s each on 4 vCPUs (AMD EPYC, AMD EPYC 9755, Intel Xeon).", "r²SCAN relaxation and single point, in our DFT code, 2 runs (175 atoms): 267 to 285 s each on 8 vCPUs (AMD EPYC 9755).", "single points in HSE06, DD-PBE0, HISS, with the search for lower states, in our DFT code, 3 runs (175 atoms): 40 to 43 s each on one H100.", "HSE06 relaxation and single point, in our DFT code, 2 runs (175 atoms): 24 to 38 s each on one H100.", "the whole cell's rough r²SCAN force constants, by finite differences, in our DFT code, 3 runs (175 atoms): 225 to 287 s each on one H100.", "r²SCAN saddle search and single point, in our DFT code (175 atoms): 322 s on 8 vCPUs (AMD EPYC 9755).", "HSE06 saddle search and single point, in our DFT code (175 atoms): 42 s on one H100."]}